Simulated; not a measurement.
{"material": "Cmc2₁ HfGeTe₄(010) on P-4m2 InGaSb₂(100) [zincblende (110)]", "family": "junctions of semiconductors and insulators", "design": {"substrate": "InGaSb2", "film": "HfGeTe4", "fit": 1}, "method": "One abrupt interface between two stoichiometric slabs in vacuum, at 0 K, with the film strained to the substrate. Indices are on the axes of each space group's standard setting. Each crystal was relaxed beforehand in r²SCAN+rVV10 in VASP. The learned potential PET-MAD ranked its faces and endings, and with D3 chose the arrangement, and but for magnetic metals and some other magnets set the film's thinning and inner displacements and each slab's far face, which DFT holds as they are. r²SCAN+rVV10 in our DFT code (PAW, 480 eV, dipole correction) relaxed up to 6 Å on each side of the interface, and the same atoms of each slab alone, for up to three pairs of endings. The values are those of the pair with the highest work of separation less the cost of its two cuts, which is the potential's less what the bare slabs gain in DFT. Band edges are those of the unstrained bulk crystals in HSE06, plus any spin–orbit shift from r²SCAN in VASP, lined up by the atoms' potentials in each slab's middle, and followed to the interface along any field there.", "check_against_measurements": {"summary": "The valence offsets were compared with published measurements on 103 pairs, whatever face was measured, and the conduction offsets on 40, many of them derived from measured gaps. They were 0.91 and 0.93 eV off (root mean square). Half of the valence offsets were within 0.38 eV, but 19 missed by over 1 eV, and the worst by 3.9 eV. Sorted afterwards, those with a face that is said to be made neutral by a partly filled plane, or with a warning of a field, did no better than predicting no change, and those with a gap of over 6 eV were about 1.2 eV off. The work and the dipole are unchecked. About a fifth of the library was added after this comparison: most of its magnets, ordered alloys and semimetals, every crystal of over 24 atoms, and those with Pr, Nd or a noble gas.", "properties": {"valence offset": {"bar": "missed, with a mean error in a change of 0.92 eV, against a bar of 0.35 and 1.76 for predicting no change", "least_change_taken_as_resolved": "0.95 eV"}, "conduction offset": {"bar": "missed, with a mean error in a change of 0.70 eV, against a bar of 0.35 and 1.42 for predicting no change", "least_change_taken_as_resolved": "0.95 eV"}}}, "known_limit": "Our DFT code often warns that a k-mesh, which is shifted off Γ, lacks the crystal's symmetry. For 107 bulk crystals with that warning, the HSE06 gaps were within 0.1 eV of VASP's. Its effect on the slabs is untested.", "warnings": ["Spin–orbit coupling may close or invert HfGeTe₄'s gap, which these edges don't allow for, so they may be out by a few tenths of an eV.", "Under this face, InGaSb₂'s ordered cell has planes with unlike shares of In and Ga, where a random alloy's are alike. So its bare levels and the values belong to this ordering and ending, and needn't be the alloy's.", "InGaSb₂ is a small ordered cell, which stands for a crystal whose mixed atoms are usually disordered. Its gap and band edges may differ from a random one's by a few tenths of an eV.", "Nothing tests how far the two crystals would react in time, or whether this interface could be grown. Other faces, endings or oxygen contents can give very different values."], "caution": "Some of these results are doubtful; see the notes after them.", "substrate": {"formula": "InGaSb2", "space_group": "P-4m2", "lattice_lengths_A": [4.445, 4.445, 6.388], "face": "(100)", "cells_in_the_ending": 1, "outer_planes_before_relaxing": "InSb, GaSb at 2.2 Å", "on_the_relaxed_bare_face": "each element's outermost atom lies at a depth of 0.0 Å for Sb, 0.7 Å for In and 2.4 Å for Ga", "hse06_gap_eV": 0.11, "r2scan_rvv10_gap_without_spin_orbit_coupling_eV": 0.06, "spin_orbit_coupling_included": true, "bare_ionisation_energy_eV": 4.44, "bare_electron_affinity_eV": 4.33}, "film": {"formula": "HfGeTe4", "space_group": "Cmc2_1", "lattice_lengths_A": [3.98, 16.195, 11.036], "face": "(010)", "cells_in_the_ending": 1, "outer_planes_before_relaxing": "Te, Te at 1.3 Å, Te at 1.6 Å, Hf at 2.2 Å", "on_the_relaxed_bare_face": "each element's outermost atom lies at a depth of 0.0 Å for Te, 2.2 Å for Hf and 3.4 Å for Ge", "note": "The lattice lengths are the unstrained crystal's, and the bare levels the strained film's.", "hse06_gap_eV": 0.65, "r2scan_rvv10_gap_without_spin_orbit_coupling_eV": 0.48, "spin_orbit_coupling_included": true, "bare_ionisation_energy_eV": 4.61, "bare_electron_affinity_eV": 3.96}, "fit": "2 cells of HfGeTe₄(010) on 3 of InGaSb₂(100), with [100] along [011], in 85.2 Å² and 132 atoms; the film is strained by −0.5% and −2.6% in the plane and +1.7% along its normal", "values": {"valence_offset_eV": 0.29, "conduction_offset_eV": 0.83, "work_of_separation_J_per_m2": 0.19, "shortest_distance_across_A": 2.8, "interface_dipole_eV": 0.46, "alignment": "a broken gap (type III), with the lower conduction edge in InGaSb₂ and the higher valence edge in HfGeTe₄"}, "standard_errors": {"work_of_separation_J_per_m2": 0.01, "valence_offset_eV": 0.24, "conduction_offset_eV": 0.24, "interface_dipole_eV": 0.21, "shortest_distance_across_A": 0.03}, "definitions": {"valence_offset_eV": "The film's valence edge less the substrate's.", "conduction_offset_eV": "The film's conduction edge less the substrate's.", "work_of_separation_J_per_m2": "The energy to part the interface into two relaxed slabs, with the film still strained.", "shortest_distance_across_A": "The shortest distance between an atom of the substrate and one of the film.", "interface_dipole_eV": "How far joining raises the film's levels against the substrate's, from where a common vacuum level puts them.", "standard_errors": "Rough allowances for tied endings, a field in a slab, charge in r²SCAN's bands or a semimetal's gap on the k-mesh. They aren't statistical, and leave out the method's own error."}, "search": ["the learned potential PET-MAD, with D3's dispersion, relaxed 32 placings of 2 pairs of endings, and has a work of separation of 0.23 J/m² for this one", "InGaSb₂ ends, before relaxing and in one cell of its face, in InSb, GaSb at 2.2 Å", "HfGeTe₄ ends, before relaxing and in one cell of its face, in Te, Te at 1.3 Å, Te at 1.6 Å, Hf at 2.2 Å", "InGaSb₂'s indices are on its ordered cell's axes, and its (100) is the (110) face of its parent zincblende"], "other_endings": ["in the same DFT with InGaSb₂ ending in GaSb, InSb at 2.2 Å, which ranks 0.01 J/m² behind: valence offset +0.55 eV, conduction offset +1.09 eV, dipole +0.58 eV and work of separation 0.18 J/m², with a bare ionisation energy of 4.59 eV for InGaSb₂ and Te–Ga nearest across (its joined cell's furthest atom, of Te, moved 0.73 Å; less sure, for charge in r²SCAN's own bands)", "another pair of endings ties with the first, in this ranking or in the potential's alone, so its values could have come first"], "bonding": "shortest distance across 2.80 Å (Te–Sb, the film's atom first); contacts within 1.17 times their covalent radii and 0.7 Å of both atoms' shortest: Te–Sb 1.2 per nm² at 2.80 Å, Te–In 1.2 per nm² at 2.89 Å", "structure": {"cell_A": [[4.445, 6.388, 0.0], [-8.889, 6.388, 0.0], [0.0, 0.0, 60.48]], "symbols": "Ga Sb In Sb Ga Sb In Sb Ga Sb In Sb Ga Sb In Sb Ga Sb In Sb Ga Sb In Sb Ga Sb In Sb Ga Sb In Sb Ga Sb In Sb Ga Sb In Sb Ga Sb In Sb Ga Sb In Sb Ga Sb In Sb Ga Sb In Sb Ga Sb In Sb Te Te Te Hf Te Ge Ge Te Hf Te Te Te Te Te Te Hf Te Ge Ge Te Hf Te Te Te Te Te Te Hf Te Ge Ge Te Hf Te Te Te Te Te Te Hf Te Ge Ge Te Hf Te Te Te Te Te Te Hf Te Ge Ge Te Hf Te Te Te Te Te Te Hf Te Ge Ge Te Hf Te Te Te", "substrate_atoms": 60, "positions_from_the_learned_potential_A": [[-2.23, 9.15, 7.94], [-4.45, 7.95, 7.08], [-4.44, 6.47, 9.52], [-2.22, 11.12, 9.68], [-2.22, 9.58, 11.84], [-4.44, 8.1, 11.84], [-4.44, 6.39, 14.07], [-2.22, 11.07, 14.07], [-2.22, 9.58, 16.29], [-4.44, 8.1, 16.29], [-4.44, 6.39, 18.51], [-2.22, 11.07, 18.51], [-2.22, 9.58, 20.73], [-4.44, 8.1, 20.73], [-4.44, 6.4, 22.96], [-2.21, 11.06, 22.94], [-2.15, 9.63, 25.19], [-4.39, 8.12, 25.2], [-4.5, 6.08, 27.12], [-2.22, 10.79, 27.56], [-6.67, 9.15, 7.94], [-0.0, 1.56, 7.08], [0.0, 0.08, 9.52], [2.22, 4.74, 9.68], [2.22, 3.19, 11.84], [0.0, 1.71, 11.84], [0.0, 0.0, 14.07], [2.22, 4.68, 14.07], [2.22, 3.19, 16.29], [0.0, 1.71, 16.29], [0.0, 0.0, 18.51], [2.22, 4.68, 18.51], [2.22, 3.19, 20.73], [0.0, 1.71, 20.73], [-8.88, 6.39, 22.93], [2.23, 4.7, 22.91], [-6.63, 9.53, 25.06], [-0.04, 1.84, 25.05], [-4.27, 12.46, 26.73], [2.2, 4.73, 27.18], [-2.23, 2.76, 7.94], [-0.0, 7.95, 7.08], [0.0, 6.47, 9.52], [-2.22, 4.74, 9.68], [-2.22, 3.19, 11.84], [-0.0, 8.1, 11.84], [-0.0, 6.39, 14.07], [-2.22, 4.68, 14.07], [-2.22, 3.19, 16.29], [-0.0, 8.1, 16.29], [-0.0, 6.39, 18.51], [-2.22, 4.68, 18.51], [-2.22, 3.19, 20.73], [-0.0, 8.1, 20.73], [-0.01, 6.4, 22.98], [-2.24, 4.68, 22.99], [-2.26, 3.36, 25.34], [0.05, 8.1, 25.27], [-0.24, 6.11, 27.24], [-2.34, 4.43, 27.82], [-2.85, 5.23, 53.4], [-4.84, 6.64, 52.13], [0.45, 5.29, 51.8], [-2.04, 7.04, 51.24], [-5.77, 9.73, 50.08], [-0.34, 3.46, 50.01], [-3.68, 8.23, 49.3], [-2.44, 4.94, 49.22], [3.53, 5.43, 48.06], [-2.91, 10.07, 47.53], [0.73, 5.07, 47.22], [-6.23, 10.04, 45.87], [-1.78, 6.86, 45.22], [-3.72, 8.25, 43.87], [-0.69, 3.7, 43.56], [-3.14, 5.43, 43.03], [-4.68, 11.33, 41.85], [0.76, 5.07, 41.78], [-4.8, 6.65, 41.08], [-1.34, 6.54, 41.01], [2.42, 3.83, 39.83], [-4.02, 8.48, 39.3], [1.84, 6.67, 38.99], [-7.34, 8.45, 37.64], [-2.89, 5.26, 36.99], [-4.83, 6.66, 35.64], [0.42, 5.29, 35.33], [-2.01, 7.03, 34.81], [-5.79, 9.71, 33.64], [-0.35, 3.49, 33.51], [-3.67, 8.23, 32.91], [-2.47, 4.96, 32.79], [3.48, 5.35, 31.57], [-2.84, 10.05, 31.16], [0.71, 5.1, 30.9], [-5.68, 9.55, 29.32], [-0.63, 8.42, 53.4], [-2.62, 9.83, 52.13], [-1.77, 2.09, 51.8], [-4.26, 3.84, 51.24], [-7.99, 6.53, 50.08], [1.89, 6.65, 50.01], [-5.91, 5.04, 49.3], [-0.22, 8.13, 49.22], [1.31, 2.24, 48.06], [-5.14, 6.88, 47.53], [-1.49, 1.88, 47.22], [-8.45, 6.85, 45.87], [-4.0, 3.66, 45.22], [-5.94, 5.06, 43.87], [1.53, 6.89, 43.56], [-0.91, 8.63, 43.03], [-6.9, 8.14, 41.85], [-1.46, 1.87, 41.78], [-2.58, 9.85, 41.08], [-3.56, 3.35, 41.01], [0.2, 0.64, 39.83], [-6.25, 5.28, 39.3], [-0.38, 3.48, 38.99], [-5.12, 11.64, 37.64], [-0.67, 8.45, 36.99], [-2.61, 9.85, 35.64], [-1.8, 2.1, 35.33], [-4.23, 3.85, 34.83], [-8.05, 6.6, 33.57], [1.85, 6.63, 33.51], [-5.94, 5.07, 32.95], [-0.23, 8.17, 32.8], [1.34, 2.35, 31.52], [-5.09, 6.85, 31.09], [-1.52, 1.86, 30.81], [-8.45, 6.82, 29.52]], "relaxed_positions_A": [[-2.23, 9.15, 7.94], [-4.45, 7.95, 7.08], [-4.44, 6.47, 9.52], [-2.22, 11.12, 9.68], [-2.22, 9.58, 11.84], [-4.44, 8.1, 11.84], [-4.44, 6.39, 14.07], [-2.22, 11.07, 14.07], [-2.22, 9.58, 16.29], [-4.44, 8.1, 16.29], [-4.44, 6.39, 18.51], [-2.22, 11.07, 18.51], [-2.22, 9.58, 20.73], [-4.44, 8.1, 20.73], [-4.43, 6.39, 22.97], [-2.2, 11.05, 22.95], [-2.12, 9.58, 25.18], [-4.37, 8.09, 25.21], [-4.48, 6.04, 27.12], [-2.22, 10.76, 27.54], [-6.67, 9.15, 7.94], [-0.0, 1.56, 7.08], [0.0, 0.08, 9.52], [2.22, 4.74, 9.68], [2.22, 3.19, 11.84], [0.0, 1.71, 11.84], [0.0, 0.0, 14.07], [2.22, 4.68, 14.07], [2.22, 3.19, 16.29], [0.0, 1.71, 16.29], [0.0, 0.0, 18.51], [2.22, 4.68, 18.51], [2.22, 3.19, 20.73], [0.0, 1.71, 20.73], [-8.87, 6.38, 22.92], [2.23, 4.69, 22.91], [-6.6, 9.52, 25.04], [-0.02, 1.84, 25.04], [-4.24, 12.47, 26.72], [2.26, 4.71, 27.14], [-2.23, 2.76, 7.94], [-0.0, 7.95, 7.08], [0.0, 6.47, 9.52], [-2.22, 4.74, 9.68], [-2.22, 3.19, 11.84], [0.0, 8.1, 11.84], [0.0, 6.39, 14.07], [-2.22, 4.68, 14.07], [-2.22, 3.19, 16.29], [0.0, 8.1, 16.29], [0.0, 6.39, 18.51], [-2.22, 4.68, 18.51], [-2.22, 3.19, 20.73], [0.0, 8.1, 20.73], [-0.01, 6.41, 23.02], [-2.23, 4.66, 22.99], [-2.27, 3.32, 25.32], [0.05, 8.02, 25.36], [-0.17, 6.07, 27.5], [-2.34, 4.37, 27.79], [-2.88, 5.27, 53.44], [-4.87, 6.68, 52.17], [0.42, 5.32, 51.84], [-2.06, 7.08, 51.28], [-5.8, 9.77, 50.12], [-0.36, 3.5, 50.05], [-3.71, 8.27, 49.34], [-2.47, 4.98, 49.26], [3.51, 5.47, 48.1], [-2.94, 10.11, 47.57], [0.7, 5.11, 47.26], [-6.26, 10.08, 45.91], [-1.81, 6.89, 45.26], [-3.75, 8.29, 43.91], [-0.72, 3.73, 43.6], [-3.16, 5.47, 43.07], [-4.7, 11.37, 41.89], [0.74, 5.11, 41.82], [-4.83, 6.69, 41.12], [-1.37, 6.58, 41.05], [2.39, 3.87, 39.87], [-4.05, 8.51, 39.34], [1.82, 6.71, 39.03], [-7.37, 8.48, 37.68], [-2.92, 5.3, 37.03], [-4.86, 6.69, 35.67], [0.39, 5.33, 35.37], [-2.05, 7.07, 34.84], [-5.83, 9.76, 33.6], [-0.39, 3.53, 33.56], [-3.7, 8.27, 32.88], [-2.5, 5.0, 32.82], [3.45, 5.41, 31.56], [-2.87, 10.09, 31.14], [0.64, 5.18, 30.84], [-5.71, 9.57, 29.3], [-0.66, 8.46, 53.44], [-2.65, 9.87, 52.17], [-1.8, 2.13, 51.84], [-4.29, 3.88, 51.28], [-8.02, 6.57, 50.12], [1.86, 6.69, 50.05], [-5.93, 5.08, 49.34], [-0.24, 8.17, 49.26], [1.28, 2.27, 48.1], [-5.16, 6.92, 47.57], [-1.52, 1.92, 47.26], [-8.48, 6.89, 45.91], [-4.03, 3.7, 45.26], [-5.97, 5.1, 43.91], [1.51, 6.93, 43.6], [-0.94, 8.67, 43.07], [-6.92, 8.17, 41.89], [-1.49, 1.91, 41.82], [-2.6, 9.89, 41.12], [-3.59, 3.38, 41.05], [0.17, 0.68, 39.87], [-6.27, 5.32, 39.34], [-0.41, 3.51, 39.03], [-5.15, 11.68, 37.68], [-0.7, 8.49, 37.03], [-2.64, 9.89, 35.67], [-1.83, 2.14, 35.37], [-4.27, 3.89, 34.86], [-8.07, 6.64, 33.53], [1.82, 6.67, 33.56], [-5.95, 5.1, 32.93], [-0.25, 8.21, 32.84], [1.29, 2.4, 31.51], [-5.1, 6.86, 31.06], [-1.56, 1.9, 30.84], [-8.51, 6.89, 29.48]], "largest_force_eV_per_A": 0.058}, "notes_on_the_results": {"warnings": ["r²SCAN inverts InGaSb₂'s bands, at least with spin–orbit coupling, so its shifts are those of its p and s levels at Γ, which were told apart once beforehand. Its edges are less sure for that.", "In r²SCAN's narrower gaps the two crystals' bands overlap, so charge that passes between them may make the offsets too small."]}, "run_times": ["structure search with the learned potential PET-MAD and D3 (132 atoms): 256 s on 16 vCPUs (AMD EPYC).", "r²SCAN+rVV10 potentials and edges of a bulk crystal in our DFT code, 2 runs (4 to 12 atoms): 4 to 13 s each on 16 vCPUs (AMD EPYC, Intel Xeon).", "HSE06 band edges of a bulk crystal in our DFT code, 2 runs (4 to 12 atoms): 6 to 47 s each on 16 vCPUs (AMD EPYC, Intel Xeon).", "r²SCAN+rVV10 relaxation of a slab in our DFT code, 5 runs (60 to 132 atoms): 46 to 426 s each on 16 vCPUs (AMD EPYC, Intel Xeon).", "r²SCAN+rVV10 single point of a slab in our DFT code, 5 runs (60 to 132 atoms): 37 to 353 s each on 16 vCPUs (AMD EPYC)."]}